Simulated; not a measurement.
{"formula": "Hf4Pd", "space_group": "I4/mmm", "property": "Bader charges", "method": {"name": "r²SCAN, with Bader's analysis of the density", "program": "our DFT code", "known_error": "In our tests on over 100 crystals, our DFT code's and VASP's mean charges of an element differed by 0.01 e in the median, and by about 0.3 e at most, in perchlorates, where our DFT code's match a calculation with all the electrons."}, "notes": ["Sites are numbered by element in the order of the structure's list, and are given only where an element's atoms differ by 0.05 e or more.", "A Bader charge is not an oxidation state: in a salt it's usually smaller, and in an alloy it also counts how the atoms share the space.", "Our own script averages the atoms' charges, and gives any maximum of the density on a bond between two like atoms of a non-metal or metalloid to those atoms.", "Electrons between the atoms, as in an electride, count as an atom's unless the density has a maximum there.", "The values leave out spin–orbit coupling."], "values": {"mean_charges_e": {"Hf": 0.47, "Pd": -1.51}, "charges_of_unlike_sites_e": {"Hf1": 0.15, "Hf2": 0.8}, "mean_basin_volumes_Å3": {"Hf": 19.8, "Pd": 22.2}, "electrons_outside_the_atoms_per_formula_unit": 0.37}, "structure": {"cell": {"a": 3.21, "c": 20.06}, "sites": [["Hf", "4e", 0, 0, 0.1925], ["Hf", "4e", 0, 0, 0.4118], ["Pd", "2a", 0, 0, 0]], "relaxed_in": "r²SCAN", "starting_structure": "a guess, made by putting other elements into another crystal's structure, and relaxing or resizing it with learned potentials"}, "ground_state": {"method": "r²SCAN", "program": "our DFT code", "energy_above_hull_meV_per_atom": 43, "magnetic_order": "none"}, "notes_on_the_results": {"notes": ["The density has maxima away from the nuclei, whose 0.37 electrons per formula unit belong to no atom."]}, "run_times": {"this_property": ["Our DFT code, r²SCAN single point with Bader charges (5 atoms, 1,125 k-points): 43 s on 4 vCPUs (AMD EPYC)."]}}